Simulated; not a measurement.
{"series": "Reactions at a model of a fluoride (silica, as SiF(OSiH3)3), at its Si–F: addition", "what_changes": "the molecule", "about": "These values are gathered from the members' own records, and the series may have further members that aren't given here. A pair of members is compared in the methods that have both. The methods disagree on it if two put it in opposite orders, each by more than any stated margin, and it's otherwise too close to tell if one is within that margin. Signs are counted likewise. A percentage is null where the mean size is within the margin. Agreement between methods doesn't show that they're right.", "quantities": [{"quantity": "the reaction's enthalpy at 298 K, in kJ/mol", "methods_and_checks": ["Single points in def2-TZVPD in PySCF, on ωB97X-D3(BJ) structures (or in a few cases ωB97X-V's) that the learned potential OrbMol-v2 proposed, with harmonic thermal terms. Each is one reaction of free molecules in the gas, which was listed by rule, and the pair may react faster in another way. Against measurements on small molecules, ωB97M-V missed three of our five marks. Its reaction enthalpies are off by 7 kJ/mol on average (8%) in 27 cases with no transition metal, which passed, and by 20 (24%) in 14 with one, which missed. Its 16 rates of abstraction are off threefold on average, which passed. Its 12 other rates are off twentyfold, and their changes between like cases by 106%, which missed. The worst are its only two of transition metals: Ti(NMe2)4 with NH3 is ten million times too slow, for no known reason, and Fe(CO)4 with H2, which changes spin, 20,000 times too fast. Its 20 activation energies are off by 7 kJ/mol (42%), which missed. In that order CCSD(T), which lacks that Ti case, is off by 6%, 16%, elevenfold, eightfold and 21%. Four more cases have no calculated rate. Nearly all the rates are of silanes and germanes, and none is of Mo, W, Ru, Rh or Ir, nor of an exchange between centres, a silylation, an addition to an oxo or a transfer of O. The second reactant is a small molecule that stands for one site of a surface, and its other groups only cap the bonds that would go on into the solid. It's free in the gas, so it lacks the solid's stiffness, crowding and neighbouring sites, and a cap that bends round and binds can set a value or a trend. Each molecule is taken as a monomer, though some dimerise, as many of Al's do. No site's model was checked against a measurement on a surface. So a small difference between two sites may be chance."], "members": [{"member": "MoO2Br2 + SiF(OSiH3)3 → MoO(OSi(OSiH3)3)Br2F", "note": "Its own record has doubts.", "ωB97M-V": -6.9, "PW6B95-D3(BJ)": -14.6, "PBE0-D3(BJ)": -10.9, "r²SCAN-D4": -13.9}, {"member": "MoOCl4 + SiF(OSiH3)3 → Mo(OSi(OSiH3)3)Cl4F", "ωB97M-V": 61.0, "PW6B95-D3(BJ)": 41.4, "PBE0-D3(BJ)": 45.5, "r²SCAN-D4": 29.8}, {"member": "MoOF4 + SiF(OSiH3)3 → Mo(OSi(OSiH3)3)F5", "ωB97M-V": 40.4, "PW6B95-D3(BJ)": 32.2, "PBE0-D3(BJ)": 33.0, "r²SCAN-D4": 12.7}, {"member": "RuO4 + SiF(OSiH3)3 → RuO3(OSi(OSiH3)3)F", "note": "Its own record has doubts.", "ωB97M-V": 138.7, "PW6B95-D3(BJ)": 141.5, "PBE0-D3(BJ)": 142.4, "r²SCAN-D4": 130.8}], "agreement": {"margin": 4.0, "all methods": {"on_each_member's_sign": {"agree": 4, "disagree": 0}, "on_each_pair's_order": {"agree": 6, "disagree": 0}}, "PW6B95-D3(BJ) against ωB97M-V": {"on_each_member's_sign": {"agree": 4, "disagree": 0}, "on_each_pair's_order": {"agree": 6, "disagree": 0}, "mean_difference": -8.17, "mean_absolute_difference_as_percent_of_the_mean_size": 15.5, "mean_absolute_difference_in_changes_between_members_as_percent_of_their_mean_size": 14.8}, "PBE0-D3(BJ) against ωB97M-V": {"on_each_member's_sign": {"agree": 4, "disagree": 0}, "on_each_pair's_order": {"agree": 6, "disagree": 0}, "mean_difference": -5.8, "mean_absolute_difference_as_percent_of_the_mean_size": 12.4, "mean_absolute_difference_in_changes_between_members_as_percent_of_their_mean_size": 13.3}, "r²SCAN-D4 against ωB97M-V": {"on_each_member's_sign": {"agree": 4, "disagree": 0}, "on_each_pair's_order": {"agree": 6, "disagree": 0}, "mean_difference": -18.4, "mean_absolute_difference_as_percent_of_the_mean_size": 29.9, "mean_absolute_difference_in_changes_between_members_as_percent_of_their_mean_size": 20.2}}}, {"quantity": "the enthalpy of the fastest path's highest saddle over the free reactants at 298 K, in kJ/mol", "methods_and_checks": ["Single points in def2-TZVPD in PySCF, on ωB97X-D3(BJ) structures (or in a few cases ωB97X-V's) that the learned potential OrbMol-v2 proposed, with harmonic thermal terms. Each is one reaction of free molecules in the gas, which was listed by rule, and the pair may react faster in another way. Against measurements on small molecules, ωB97M-V missed three of our five marks. Its reaction enthalpies are off by 7 kJ/mol on average (8%) in 27 cases with no transition metal, which passed, and by 20 (24%) in 14 with one, which missed. Its 16 rates of abstraction are off threefold on average, which passed. Its 12 other rates are off twentyfold, and their changes between like cases by 106%, which missed. The worst are its only two of transition metals: Ti(NMe2)4 with NH3 is ten million times too slow, for no known reason, and Fe(CO)4 with H2, which changes spin, 20,000 times too fast. Its 20 activation energies are off by 7 kJ/mol (42%), which missed. In that order CCSD(T), which lacks that Ti case, is off by 6%, 16%, elevenfold, eightfold and 21%. Four more cases have no calculated rate. Nearly all the rates are of silanes and germanes, and none is of Mo, W, Ru, Rh or Ir, nor of an exchange between centres, a silylation, an addition to an oxo or a transfer of O. The second reactant is a small molecule that stands for one site of a surface, and its other groups only cap the bonds that would go on into the solid. It's free in the gas, so it lacks the solid's stiffness, crowding and neighbouring sites, and a cap that bends round and binds can set a value or a trend. Each molecule is taken as a monomer, though some dimerise, as many of Al's do. No site's model was checked against a measurement on a surface. So a small difference between two sites may be chance."], "members": [{"member": "MoO2Br2 + SiF(OSiH3)3 → MoO(OSi(OSiH3)3)Br2F", "note": "Its own record has doubts.", "ωB97M-V": 79.2, "PW6B95-D3(BJ)": 73.1, "PBE0-D3(BJ)": 79.8, "r²SCAN-D4": 72.8}, {"member": "MoOCl4 + SiF(OSiH3)3 → Mo(OSi(OSiH3)3)Cl4F", "ωB97M-V": 123.8, "PW6B95-D3(BJ)": 108.8, "PBE0-D3(BJ)": 117.6, "r²SCAN-D4": 103.7}, {"member": "MoOF4 + SiF(OSiH3)3 → Mo(OSi(OSiH3)3)F5", "ωB97M-V": 117.4, "PW6B95-D3(BJ)": 111.3, "PBE0-D3(BJ)": 117.2, "r²SCAN-D4": 100.2}, {"member": "RuO4 + SiF(OSiH3)3 → RuO3(OSi(OSiH3)3)F", "note": "Its own record has doubts.", "ωB97M-V": 127.8, "PW6B95-D3(BJ)": 127.5, "PBE0-D3(BJ)": 132.7, "r²SCAN-D4": 116.7}], "agreement": {"margin": 4.0, "all methods": {"on_each_member's_sign": {"agree": 4, "disagree": 0}, "on_each_pair's_order": {"agree": 4, "disagree": 0, "too_close_to_tell": 2}}, "PW6B95-D3(BJ) against ωB97M-V": {"on_each_member's_sign": {"agree": 4, "disagree": 0}, "on_each_pair's_order": {"agree": 4, "disagree": 0, "too_close_to_tell": 2}, "mean_difference": -6.88, "mean_absolute_difference_as_percent_of_the_mean_size": 6.1, "mean_absolute_difference_in_changes_between_members_as_percent_of_their_mean_size": 29.0}, "PBE0-D3(BJ) against ωB97M-V": {"on_each_member's_sign": {"agree": 4, "disagree": 0}, "on_each_pair's_order": {"agree": 4, "disagree": 0, "too_close_to_tell": 2}, "mean_difference": -0.225, "mean_absolute_difference_as_percent_of_the_mean_size": 2.7, "mean_absolute_difference_in_changes_between_members_as_percent_of_their_mean_size": 22.4}, "r²SCAN-D4 against ωB97M-V": {"on_each_member's_sign": {"agree": 4, "disagree": 0}, "on_each_pair's_order": {"agree": 4, "disagree": 0, "too_close_to_tell": 2}, "mean_difference": -13.7, "mean_absolute_difference_as_percent_of_the_mean_size": 12.2, "mean_absolute_difference_in_changes_between_members_as_percent_of_their_mean_size": 31.0}}}]}